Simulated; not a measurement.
{"series": "Wet etching by H₂O₂ with HCl, as an oxidant, with 3 further water molecules: Ge(GeH₃)–GeH₃, with H or OH on the centre", "what_changes": "the number of OH groups on the centre", "about": "These values are gathered from the members' own records, and the series may have further members that aren't given here. A pair of members is compared in the methods that have both. The methods disagree on it if two put it in opposite orders, each by more than any stated margin, and it's otherwise too close to tell if one is within that margin. Signs are counted likewise. A percentage is null where the mean size is within the margin. Agreement between methods doesn't show that they're right.", "quantities": [{"quantity": "the free-energy barrier at 25 °C, in kJ/mol, as the largest rise from the separate reactants, their complex or an intermediate", "methods_and_checks": ["Each cluster is a free molecule, whose name gives the bond that breaks after a dash, or as atoms 1 and 2 of its SMILES, and one step's rate isn't a film's etch rate. The functionals' values are def2-TZVPD single points by PySCF 2.15.1, in SMD water unless another continuum is named, on B3LYP-D4's structures, which a learned potential proposed, and with B3LYP-D4's vibrations. Any CCSD(T) is Psi4 1.11's DLPNO, with MP2's correction to the basis limit and ωB97M-V's solvation. The separate reactants are the cluster alone, and the etchant with its waters, each at 1 mol/L but for water, which is pure. Every method's barrier is along the path whose top is the lowest found by ωB97M-V, though it may start from a minimum beside that path, and every method's highest free energy is on that same path, which needn't be the lowest by the other methods. These calculations missed their check against measurements. ωB97M-V's barriers are 13 kJ/mol (17%) off on average for molecules in water, and order 49 of 53 clearly different pairs rightly, but its differences are about as far off as the measured ones are large. Against films' etch rates it's 27 kJ/mol (30%) off for Si, Ge and their compounds, and 44 (54%) too low for metals' oxides. It orders only 24 of 35 clear pairs of films rightly, and wrongly makes nitride faster than silica in dilute HF, and Ge slower than Si in H₂O₂.", "In our oxidations by peroxides, ωB97M-V is on average 14 kJ/mol (about 12% of the barrier) above CCSD(T) at 100 highest saddles whose O–O is over 1.7 Å, by up to 49, but on average level with it at 292 shorter ones. So a barrier with a long O–O is probably too high, and its choice between two mechanisms with unlike O–O lengths is unreliable.", "The products' complex is the lowest oxidised form that was found, which may lie further steps beyond the last saddle.", "The etchant's parts start together, and the cost of bringing them together from a dilute bath is left out."], "members": [{"member": "GeH₂(GeH₃)–GeH₃", "note": "Oxidation in one step. Its zero leaves out the coming together of Cl⁻, H₃O⁺ and H₂O₂ from a dilute bath, whose free energy is +42 kJ/mol by ωB97M-V at 1 mol/L, from three waters round each.", "ωB97M-V": 155.0, "PBE0-D3(BJ)": 137.6, "r²SCAN-D4": 102.6, "LC-ωPBE-D3(BJ)": 182.1, "ωB97M-V in C-PCM": 161.4}, {"member": "GeH(GeH₃)(OH)–GeH₃", "note": "Oxidation in several steps. Its zero leaves out the coming together of Cl⁻, H₃O⁺ and H₂O₂ from a dilute bath, whose free energy is +42 kJ/mol by ωB97M-V at 1 mol/L, from three waters round each.", "ωB97M-V": 118.2, "PBE0-D3(BJ)": 114.0, "r²SCAN-D4": 87.2, "LC-ωPBE-D3(BJ)": 142.7, "ωB97M-V in C-PCM": 112.4}], "agreement": {"margin": 4.0, "all methods": {"on_each_member's_sign": {"agree": 2, "disagree": 0}, "on_each_pair's_order": {"agree": 1, "disagree": 0}}, "PBE0-D3(BJ) against ωB97M-V": {"on_each_member's_sign": {"agree": 2, "disagree": 0}, "on_each_pair's_order": {"agree": 1, "disagree": 0}, "mean_difference": -10.8, "mean_absolute_difference_as_percent_of_the_mean_size": 7.9, "mean_absolute_difference_in_changes_between_members_as_percent_of_their_mean_size": 35.9}, "r²SCAN-D4 against ωB97M-V": {"on_each_member's_sign": {"agree": 2, "disagree": 0}, "on_each_pair's_order": {"agree": 1, "disagree": 0}, "mean_difference": -41.7, "mean_absolute_difference_as_percent_of_the_mean_size": 30.5, "mean_absolute_difference_in_changes_between_members_as_percent_of_their_mean_size": 58.2}, "LC-ωPBE-D3(BJ) against ωB97M-V": {"on_each_member's_sign": {"agree": 2, "disagree": 0}, "on_each_pair's_order": {"agree": 1, "disagree": 0}, "mean_difference": 25.8, "mean_absolute_difference_as_percent_of_the_mean_size": 18.9, "mean_absolute_difference_in_changes_between_members_as_percent_of_their_mean_size": 7.1}, "ωB97M-V in C-PCM against ωB97M-V": {"on_each_member's_sign": {"agree": 2, "disagree": 0}, "on_each_pair's_order": {"agree": 1, "disagree": 0}, "mean_difference": 0.3, "mean_absolute_difference_as_percent_of_the_mean_size": 4.5, "mean_absolute_difference_in_changes_between_members_as_percent_of_their_mean_size": 33.2}}}, {"quantity": "the path's highest free energy above the separate reactants at 25 °C, in kJ/mol", "methods_and_checks": ["Each cluster is a free molecule, whose name gives the bond that breaks after a dash, or as atoms 1 and 2 of its SMILES, and one step's rate isn't a film's etch rate. The functionals' values are def2-TZVPD single points by PySCF 2.15.1, in SMD water unless another continuum is named, on B3LYP-D4's structures, which a learned potential proposed, and with B3LYP-D4's vibrations. Any CCSD(T) is Psi4 1.11's DLPNO, with MP2's correction to the basis limit and ωB97M-V's solvation. The separate reactants are the cluster alone, and the etchant with its waters, each at 1 mol/L but for water, which is pure. Every method's barrier is along the path whose top is the lowest found by ωB97M-V, though it may start from a minimum beside that path, and every method's highest free energy is on that same path, which needn't be the lowest by the other methods. These calculations missed their check against measurements. ωB97M-V's barriers are 13 kJ/mol (17%) off on average for molecules in water, and order 49 of 53 clearly different pairs rightly, but its differences are about as far off as the measured ones are large. Against films' etch rates it's 27 kJ/mol (30%) off for Si, Ge and their compounds, and 44 (54%) too low for metals' oxides. It orders only 24 of 35 clear pairs of films rightly, and wrongly makes nitride faster than silica in dilute HF, and Ge slower than Si in H₂O₂.", "In our oxidations by peroxides, ωB97M-V is on average 14 kJ/mol (about 12% of the barrier) above CCSD(T) at 100 highest saddles whose O–O is over 1.7 Å, by up to 49, but on average level with it at 292 shorter ones. So a barrier with a long O–O is probably too high, and its choice between two mechanisms with unlike O–O lengths is unreliable.", "The products' complex is the lowest oxidised form that was found, which may lie further steps beyond the last saddle.", "The etchant's parts start together, and the cost of bringing them together from a dilute bath is left out."], "members": [{"member": "GeH₂(GeH₃)–GeH₃", "ωB97M-V": 155.0, "PBE0-D3(BJ)": 137.6, "r²SCAN-D4": 102.6, "LC-ωPBE-D3(BJ)": 182.1, "ωB97M-V in C-PCM": 161.4}, {"member": "GeH(GeH₃)(OH)–GeH₃", "ωB97M-V": 118.2, "PBE0-D3(BJ)": 114.0, "r²SCAN-D4": 87.2, "LC-ωPBE-D3(BJ)": 142.7, "ωB97M-V in C-PCM": 112.4}], "agreement": {"margin": 4.0, "all methods": {"on_each_member's_sign": {"agree": 2, "disagree": 0}, "on_each_pair's_order": {"agree": 1, "disagree": 0}}, "PBE0-D3(BJ) against ωB97M-V": {"on_each_member's_sign": {"agree": 2, "disagree": 0}, "on_each_pair's_order": {"agree": 1, "disagree": 0}, "mean_difference": -10.8, "mean_absolute_difference_as_percent_of_the_mean_size": 7.9, "mean_absolute_difference_in_changes_between_members_as_percent_of_their_mean_size": 35.9}, "r²SCAN-D4 against ωB97M-V": {"on_each_member's_sign": {"agree": 2, "disagree": 0}, "on_each_pair's_order": {"agree": 1, "disagree": 0}, "mean_difference": -41.7, "mean_absolute_difference_as_percent_of_the_mean_size": 30.5, "mean_absolute_difference_in_changes_between_members_as_percent_of_their_mean_size": 58.2}, "LC-ωPBE-D3(BJ) against ωB97M-V": {"on_each_member's_sign": {"agree": 2, "disagree": 0}, "on_each_pair's_order": {"agree": 1, "disagree": 0}, "mean_difference": 25.8, "mean_absolute_difference_as_percent_of_the_mean_size": 18.9, "mean_absolute_difference_in_changes_between_members_as_percent_of_their_mean_size": 7.1}, "ωB97M-V in C-PCM against ωB97M-V": {"on_each_member's_sign": {"agree": 2, "disagree": 0}, "on_each_pair's_order": {"agree": 1, "disagree": 0}, "mean_difference": 0.3, "mean_absolute_difference_as_percent_of_the_mean_size": 4.5, "mean_absolute_difference_in_changes_between_members_as_percent_of_their_mean_size": 33.2}}}]}